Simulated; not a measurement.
{"series": "The cleavage of fcc crystals on (1 1 1), with Sc on their sites, 1 in 4 cells", "what_changes": "the crystal", "about": "These values are gathered from the members' own records, and the series may have further members that aren't given here. A pair of members is compared in the methods that have both. The methods disagree on it if two put it in opposite orders, each by more than any stated margin, and it's otherwise too close to tell if one is within that margin. Signs are counted likewise. A percentage is null where the mean size is within the margin. Agreement between methods doesn't show that they're right.", "quantities": [{"quantity": "the change in the relaxed work of separation, in eV for each guest", "methods_and_checks": ["The work of separation is the energy to part the crystal at a cut, per unit area, and so is the sum of the two new faces' energies. The rigid one moves the two sides apart with no atom relaxed, and the traction is its slope with the opening. The relaxed work's change for each guest is the guest's energy on the new face less that in the crystal, which is the segregation energy in Rice and Wang's theory of embrittlement. A negative one weakens the crystal. The number of guests is fixed, as in a fast fracture, and every cell is neutral. r²SCAN relaxed a member in VASP 6.6.1 (a patched build), and any other functional is a single point on its structures, strained to its own lattice but for HSE06 and r²SCAN+rVV10. On the cases calculated so far, the main method missed its check against published measurements, most of them taken from abstracts or at second hand: against solutes' measured enthalpies of segregation to elements' surfaces, the sign was right in 63 of 69. The size was off by 85% (0.33 eV) at the median of 30, and typically 1.7 times the measured one, and the order was right in 87% of the pairs whose measurements differ by over 30%."], "members": [{"member": "Al", "r2SCAN": 0.06, "PBEsol": 0.18, "RPBE": 0.11, "r2SCAN+rVV10": 0.07}, {"member": "Cu", "r2SCAN": -0.91, "PBEsol": -0.83, "RPBE": -0.48, "r2SCAN+rVV10": -0.96}, {"member": "Rh", "note": "From either of two starts, a single point for PBEsol's value kept under half the moments of the state that it repeats, so it may be another magnetic state's. From either of two starts, a single point for RPBE's value kept under half the moments of the state that it repeats, so it may be another magnetic state's. r²SCAN gave the host's atoms at the faces moments of up to 0.42 μB, though the crystal isn't a magnet. It tends to overstate metals' magnetism.", "r2SCAN": -0.24, "PBEsol": -0.36, "RPBE": -0.17, "r2SCAN+rVV10": -0.32}, {"member": "Ir", "r2SCAN": -0.28, "PBEsol": -0.35, "RPBE": -0.24, "r2SCAN+rVV10": -0.38}], "agreement": {"margin": 0.03, "all methods": {"on_each_member's_sign": {"agree": 4, "disagree": 0}, "on_each_pair's_order": {"agree": 5, "disagree": 0, "too_close_to_tell": 1}}, "PBEsol against r2SCAN": {"on_each_member's_sign": {"agree": 4, "disagree": 0}, "on_each_pair's_order": {"agree": 5, "disagree": 0, "too_close_to_tell": 1}, "mean_difference": 0.0025, "mean_absolute_difference_as_percent_of_the_mean_size": 26.2, "mean_absolute_difference_in_changes_between_members_as_percent_of_their_mean_size": 29.5}, "RPBE against r2SCAN": {"on_each_member's_sign": {"agree": 4, "disagree": 0}, "on_each_pair's_order": {"agree": 6, "disagree": 0}, "mean_difference": 0.148, "mean_absolute_difference_as_percent_of_the_mean_size": 39.6, "mean_absolute_difference_in_changes_between_members_as_percent_of_their_mean_size": 40.3}, "r2SCAN+rVV10 against r2SCAN": {"on_each_member's_sign": {"agree": 4, "disagree": 0}, "on_each_pair's_order": {"agree": 6, "disagree": 0}, "mean_difference": -0.055, "mean_absolute_difference_as_percent_of_the_mean_size": 16.1, "mean_absolute_difference_in_changes_between_members_as_percent_of_their_mean_size": 12.2}}}, {"quantity": "the change in the peak of the rigid traction, in per cent", "methods_and_checks": ["The work of separation is the energy to part the crystal at a cut, per unit area, and so is the sum of the two new faces' energies. The rigid one moves the two sides apart with no atom relaxed, and the traction is its slope with the opening. The relaxed work's change for each guest is the guest's energy on the new face less that in the crystal, which is the segregation energy in Rice and Wang's theory of embrittlement. A negative one weakens the crystal. The number of guests is fixed, as in a fast fracture, and every cell is neutral. r²SCAN relaxed a member in VASP 6.6.1 (a patched build), and any other functional is a single point on its structures, strained to its own lattice but for HSE06 and r²SCAN+rVV10. On the cases calculated so far, the main method missed its check against published measurements, most of them taken from abstracts or at second hand: against solutes' measured enthalpies of segregation to elements' surfaces, the sign was right in 63 of 69. The size was off by 85% (0.33 eV) at the median of 30, and typically 1.7 times the measured one, and the order was right in 87% of the pairs whose measurements differ by over 30%."], "members": [{"member": "Al", "r2SCAN": -0.8, "PBEsol": 7.7, "RPBE": 4.1, "r2SCAN+rVV10": 0.0}, {"member": "Cu", "r2SCAN": -10.5, "PBEsol": -10.4, "RPBE": -8.8, "r2SCAN+rVV10": -10.1}, {"member": "Rh", "note": "From either of two starts, a single point for PBEsol's value kept under half the moments of the state that it repeats, so it may be another magnetic state's. From either of two starts, a single point for RPBE's value kept under half the moments of the state that it repeats, so it may be another magnetic state's. r²SCAN gave the host's atoms at the faces moments of up to 0.42 μB, though the crystal isn't a magnet. It tends to overstate metals' magnetism.", "r2SCAN": -6.6, "PBEsol": -8.2, "RPBE": -7.5, "r2SCAN+rVV10": -6.7}, {"member": "Ir", "r2SCAN": -5.2, "PBEsol": -5.9, "RPBE": -5.9, "r2SCAN+rVV10": -5.2}], "agreement": {"margin": 1.0, "all methods": {"on_each_member's_sign": {"agree": 3, "disagree": 0, "too_close_to_tell": 1}, "on_each_pair's_order": {"agree": 6, "disagree": 0}}, "PBEsol against r2SCAN": {"on_each_member's_sign": {"agree": 3, "disagree": 0, "too_close_to_tell": 1}, "on_each_pair's_order": {"agree": 6, "disagree": 0}, "mean_difference": 1.57, "mean_absolute_difference_as_percent_of_the_mean_size": 47.2, "mean_absolute_difference_in_changes_between_members_as_percent_of_their_mean_size": 102.0}, "RPBE against r2SCAN": {"on_each_member's_sign": {"agree": 3, "disagree": 0, "too_close_to_tell": 1}, "on_each_pair's_order": {"agree": 6, "disagree": 0}, "mean_difference": 1.25, "mean_absolute_difference_as_percent_of_the_mean_size": 35.5, "mean_absolute_difference_in_changes_between_members_as_percent_of_their_mean_size": 64.9}, "r2SCAN+rVV10 against r2SCAN": {"on_each_member's_sign": {"agree": 3, "disagree": 0, "too_close_to_tell": 1}, "on_each_pair's_order": {"agree": 6, "disagree": 0}, "mean_difference": 0.275, "mean_absolute_difference_as_percent_of_the_mean_size": 5.6, "mean_absolute_difference_in_changes_between_members_as_percent_of_their_mean_size": 10.2}}}]}